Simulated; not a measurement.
{"property": "energy of slip along a plane", "host": "NiAl", "host_structure": "B2", "slip": "slip by 1/2[1 -1 1] on (1 1 0)", "condition": "−2% of biaxial strain", "series": ["The slip by 1/2[1 -1 1] on (1 1 0) in B2 NiAl, by biaxial strain"], "definition": "It's the generalised stacking-fault energy: the excess over the perfect crystal, for each unit of area, as the crystal above a plane slips on that below. Its highest value is the unstable fault energy, and isn't a dislocation's Peierls barrier. On the straight path the atoms and the cell relax only along the normal. On the free path they also relax sideways, at right angles to the vector. No atom relaxes along the vector, and the plane keeps its smallest cell, so a lower route may exist. The strain lies in the fault's plane, and the crystal is free along the normal.", "method": "r²SCAN, with plane waves and PAW, in a leaning periodic cell of 22 atoms with no vacuum, and one slip plane in its 23 Å. The learned potential PET-MAD mapped 99 shifts, up to 0.9 Å to either side of the straight path, in the unstrained neutral crystal. Its lowest route gave the free path's starts. The plane waves faded out smoothly about a cutoff of 480 eV, with Gaussian smearing of 0.2 eV, and energies are taken to zero width. It was relaxed on 12×8×1 k-points, and its energy is on 20×14×2. The DFT code's search for lower electronic states ran on each final structure, and included magnetic ones. PBEsol, RPBE and LDA repeated the highest points and the end as single points on r²SCAN's structures, at 360, 360 and 360 eV. The structures were scaled by 0.999 for PBEsol, 1.018 for RPBE and 0.989 for LDA, which brings the pure host to that functional's own volume. There is no spin–orbit coupling, and no vibration or temperature. Neighbours are listed out to 3.03 Å, or to 1.22 times the nearest one's distance if that is more.", "known_errors": "The energy of slip hasn't been checked against measurements. Cells half as long again moved six curves' tops by 0.3% on average. A search on a wider grid, with about four times the points, found no lower unbroken path for any of 20 curves drawn at random. The effect of strain or of carriers hasn't been checked against measurements.", "geometry_r2SCAN": {"vector_in_the_printed_cells_ang": [-1.403, -1.985, 0.0], "its_length_ang": 2.431, "gap_between_the_atomic_planes_ang": 2.05}, "straight_path": {"highest_energy_mJ_per_m2": {"r2SCAN": 942, "PBEsol": 887, "RPBE": 779, "LDA": 927}, "agreement": "The methods agree on the sign. They span 163, or 18% of their mean size.", "its_share_of_the_vector": 0.6, "steepest_slope_r2SCAN_GPa": 10.89, "curve_r2SCAN": {"share_of_the_vector": [0.1, 0.2, 0.3, 0.4, 0.5, 0.6, 0.7, 0.8, 0.9, 1.0], "energy_mJ_per_m2": [106, 341, 598, 799, 910, 942, 912, 850, 793, 761], "restoring_stress_GPa": [7.68, 10.89, 9.91, 6.51, 2.76, -0.18, -2.23, -2.74, -1.84, 0.0], "expansion_along_the_normal_ang": [0.01, 0.05, 0.09, 0.13, 0.15, 0.15, 0.14, 0.13, 0.12, 0.11], "shortest_distance_across_the_plane_ang": ["Ni–Al 2.43", "Ni–Al 2.44", "Ni–Al 2.46", "Al–Ni 2.51", "Ni–Ni 2.51", "Ni–Ni 2.49", "Ni–Ni 2.47", "Ni–Ni 2.47", "Ni–Ni 2.49", "Ni–Ni 2.55"]}, "at_the_highest_point_r2SCAN": {"on_the_coarser_mesh_mJ_per_m2": 945, "nearest_inequivalent_atoms": [{"element": "Ni", "height_ang": -3.13, "neighbours_ang": "4 Al at 2.431, 2 Al at 2.445, 2 Al at 2.487, 2 Ni at 2.807, 2 Ni at 2.848, 2 Ni at 2.858", "bader_charge_e": -2.09}, {"element": "Al", "height_ang": -3.12, "neighbours_ang": "4 Ni at 2.431, 2 Ni at 2.482, 2 Ni at 2.487, 2 Al at 2.807, 2 Al at 2.812, 2 Al at 2.863", "bader_charge_e": 2.03}, {"element": "Al", "height_ang": -1.13, "neighbours_ang": "4 Ni at 2.431, 2 Ni at 2.445, 1 Al at 2.583, 1 Ni at 2.611, 2 Al at 2.807, 2 Al at 2.812", "bader_charge_e": 1.84}, {"element": "Ni", "height_ang": -1.07, "neighbours_ang": "4 Al at 2.431, 2 Al at 2.482, 1 Ni at 2.486, 1 Al at 2.611, 2 Ni at 2.807, 2 Ni at 2.858", "bader_charge_e": -1.79}, {"element": "Al", "height_ang": 1.18, "neighbours_ang": "4 Ni at 2.431, 2 Ni at 2.445, 1 Al at 2.583, 1 Ni at 2.611, 2 Al at 2.807, 2 Al at 2.812", "bader_charge_e": 1.84}, {"element": "Al", "height_ang": 3.17, "neighbours_ang": "4 Ni at 2.431, 2 Ni at 2.482, 2 Ni at 2.487, 2 Al at 2.807, 2 Al at 2.812, 2 Al at 2.863", "bader_charge_e": 2.03}], "cell_ang": [[2.807, 0.0, 0.0], [0.0, 3.969, 0.0], [-0.842, 0.794, 22.706]], "atoms_ang": ["Ni 0.000 3.969 0.944", "Al 1.403 1.985 0.939", "Ni 0.000 1.985 2.984", "Al 1.403 3.969 2.993", "Ni 0.000 3.969 5.045", "Al 1.403 1.985 5.034", "Ni 0.000 1.985 7.087", "Al 1.403 3.969 7.098", "Ni 0.000 3.969 9.145", "Al 1.403 1.985 9.090", "Ni 1.965 0.794 11.345", "Al 0.561 2.778 11.399", "Ni 1.965 2.778 13.402", "Al 0.561 0.794 13.392", "Ni 1.965 0.794 15.444", "Al 0.561 2.778 15.455", "Ni 1.965 2.778 17.505", "Al 0.561 0.794 17.496", "Ni 1.965 0.794 19.545", "Al 0.561 2.778 19.550", "Ni 1.965 2.778 21.598", "Al 0.561 0.794 21.598"]}}, "free_path": {"highest_energy_mJ_per_m2": {"r2SCAN": 822, "PBEsol": 762, "RPBE": 667, "LDA": 788}, "agreement": "The methods agree on the sign. They span 155, or 20% of their mean size.", "its_share_of_the_vector": 0.47, "curve_r2SCAN": {"share_of_the_vector": [0.1, 0.2, 0.3, 0.4, 0.47, 0.5, 0.6, 0.7, 0.8, 0.9, 1.0], "energy_mJ_per_m2": [89.2, 314, 589, 783, 822, 814, 713, 595, 592, 702, 770], "restoring_stress_GPa": [6.69, 11.24, 10.6, 4.88, -0.17, -2.08, -5.77, -3.2, 2.89, 4.68, 0.11], "expansion_along_the_normal_ang": [0.01, 0.04, 0.09, 0.13, 0.14, 0.14, 0.11, 0.08, 0.07, 0.1, 0.12], "move_to_the_side_ang": [0.09, 0.12, 0.07, -0.06, -0.17, -0.22, -0.37, -0.43, -0.39, -0.23, -0.01], "shortest_distance_across_the_plane_ang": ["Al–Ni 2.47", "Al–Ni 2.48", "Al–Ni 2.48", "Al–Ni 2.47", "Ni–Al 2.46", "Al–Ni 2.45", "Al–Ni 2.44", "Al–Ni 2.47", "Al–Ni 2.57", "Ni–Ni 2.54", "Ni–Ni 2.55"]}, "at_the_highest_point_r2SCAN": {"on_the_coarser_mesh_mJ_per_m2": 826, "nearest_inequivalent_atoms": [{"element": "Al", "height_ang": -3.14, "neighbours_ang": "4 Ni at 2.431, 2 Ni at 2.471, 1 Ni at 2.479, 1 Ni at 2.484, 2 Al at 2.807, 1 Al at 2.827, 1 Al at 2.839, 2 Al at 2.856", "bader_charge_e": 2.03}, {"element": "Ni", "height_ang": -3.13, "neighbours_ang": "4 Al at 2.431, 1 Al at 2.448, 1 Al at 2.461, 2 Al at 2.494, 2 Ni at 2.807, 2 Ni at 2.836, 2 Ni at 2.857", "bader_charge_e": -2.06}, {"element": "Al", "height_ang": -1.12, "neighbours_ang": "1 Ni at 2.415, 2 Ni at 2.431, 2 Ni at 2.447, 2 Ni at 2.459, 1 Al at 2.665, 2 Al at 2.807, 1 Al at 2.827, 1 Al at 2.839", "bader_charge_e": 1.91}, {"element": "Ni", "height_ang": -1.11, "neighbours_ang": "1 Al at 2.415, 2 Al at 2.431, 1 Al at 2.446, 1 Al at 2.457, 2 Al at 2.471, 1 Ni at 2.629, 2 Ni at 2.807, 2 Ni at 2.836", "bader_charge_e": -1.88}, {"element": "Al", "height_ang": 1.13, "neighbours_ang": "1 Ni at 2.415, 2 Ni at 2.431, 2 Ni at 2.447, 2 Ni at 2.459, 1 Al at 2.665, 2 Al at 2.807, 1 Al at 2.827, 1 Al at 2.839", "bader_charge_e": 1.91}, {"element": "Al", "height_ang": 3.15, "neighbours_ang": "4 Ni at 2.431, 2 Ni at 2.471, 1 Ni at 2.479, 1 Ni at 2.484, 2 Al at 2.807, 1 Al at 2.827, 1 Al at 2.839, 2 Al at 2.856", "bader_charge_e": 2.04}], "cell_ang": [[2.807, 0.0, 0.0], [0.0, 3.969, 0.0], [-0.801, 1.152, 22.691]], "atoms_ang": ["Ni 0.002 3.968 0.953", "Al 1.405 1.983 0.948", "Ni 0.002 1.983 2.994", "Al 1.406 3.967 3.002", "Ni 0.006 3.965 5.053", "Al 1.408 1.982 5.047", "Ni 0.002 1.983 7.108", "Al 1.404 3.968 7.099", "Ni 0.000 3.969 9.134", "Al 1.417 1.975 9.122", "Ni 2.008 1.150 11.359", "Al 0.592 3.144 11.371", "Ni 2.006 3.136 13.385", "Al 0.604 1.151 13.393", "Ni 2.003 1.154 15.440", "Al 0.601 3.137 15.446", "Ni 2.006 3.136 17.499", "Al 0.602 1.152 17.490", "Ni 2.007 1.151 19.540", "Al 0.604 3.136 19.544", "Ni 2.007 3.135 21.592", "Al 0.604 1.151 21.592"]}}, "energy_at_the_straight_path's_end_mJ_per_m2": {"r2SCAN": 761, "PBEsol": 744, "RPBE": 660, "LDA": 792}, "perfect_crystal_r2SCAN": {"space_group": "Pm-3m (221)", "unstrained_cell_to_which_the_indices_refer": {"a_ang": 2.864, "b_ang": 2.864, "c_ang": 2.864, "alpha": 90.0, "beta": 90.0, "gamma": 90.0}, "bulk_modulus_at_fixed_shape_and_sites_GPa": 176, "stress_xx_yy_zz_GPa_tension_positive": [-6.5, -9.7, 0.0], "atoms": [{"element": "Ni", "neighbours_ang": "4 Al at 2.431, 4 Al at 2.485, 2 Ni at 2.807, 4 Ni at 2.853", "bader_charge_e": -2.02}, {"element": "Al", "neighbours_ang": "4 Ni at 2.431, 4 Ni at 2.485, 2 Al at 2.807, 4 Al at 2.853", "bader_charge_e": 2.02}]}, "run_times": ["r²SCAN relaxation of the perfect crystal, in the DFT code (2 atoms): 16 s on 8 vCPUs (AMD EPYC).", "a search of paths of slip on the learned potential PET-MAD (12 atoms): 21 s on 16 vCPUs (AMD EPYC).", "r²SCAN single points of the perfect crystal, in the DFT code (22 atoms): 280 s on 8 vCPUs (AMD EPYC).", "r²SCAN relaxations and single points along a slip, in the DFT code, 4 runs (22 atoms): 228 to 2,919 s each on 16 vCPUs (AMD EPYC, AMD EPYC 9R45, Intel Xeon).", "PBEsol search for the perfect crystal's volume, in the DFT code (2 atoms): 5 s on 8 vCPUs (AMD EPYC).", "PBEsol single points on r²SCAN's structures, in the DFT code (22 atoms): 241 s on 16 vCPUs (Intel Xeon).", "RPBE search for the perfect crystal's volume, in the DFT code (2 atoms): 7 s on 8 vCPUs (AMD EPYC).", "RPBE single points on r²SCAN's structures, in the DFT code (22 atoms): 300 s on 16 vCPUs (Intel Xeon).", "LDA search for the perfect crystal's volume, in the DFT code (2 atoms): 6 s on 8 vCPUs (AMD EPYC).", "LDA single points on r²SCAN's structures, in the DFT code (22 atoms): 550 s on 16 vCPUs (Intel Xeon)."]}